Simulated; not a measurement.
{"series": "Adsorption of the chlorosilanes on diamond(100)-(2×1), with one H on each dimer atom", "what_changes": "the number of Cl", "about": "These values are gathered from the members' own records, and the series may have further members that aren't given here. A pair of members is compared in the methods that have both. The methods disagree on it if two put it in opposite orders, each by more than any stated margin, and it's otherwise too close to tell if one is within that margin. Signs are counted likewise. A percentage is null where the mean size is within the margin. Agreement between methods doesn't show that they're right.", "quantities": [{"quantity": "adsorption energy, in eV", "methods_and_checks": ["Plane-wave PAW DFT, with one adsorbate in a periodic slab's cell. A learned potential proposed the poses, r²SCAN+rVV10 relaxed the best, and the other functionals took its lowest structure, which they relaxed again on metals and left as it was elsewhere, so another form may be lower in them. Each value is for the lowest structure found in which the adsorbate stays whole, counted from the clean slab and the free adsorbate, and is negative for binding. A member that reacted in every start, or in effect in its lowest structure, is missing. Reactions weren't searched for and no barrier was calculated, so a member with no remark on a lower product may be only metastable too. Members can also differ in their cell, as each one's coverage shows, and unlike surfaces in their slab's thickness and in how fully they're ended."], "members": [{"member": "SiH4", "note": "1.0 per nm²; no bond to the surface; its class is unchecked against measurements", "r²SCAN+rVV10": -0.17, "rev-vdW-DF2": -0.16, "RPBE-D3": -0.16, "HSE06-D3": -0.21, "ωB97M-V": -0.21}, {"member": "SiH2Cl2", "note": "1.0 per nm²; no bond to the surface; its class is unchecked against measurements", "r²SCAN+rVV10": -0.31, "rev-vdW-DF2": -0.27, "RPBE-D3": -0.29, "HSE06-D3": -0.36, "ωB97M-V": -0.37}, {"member": "SiCl4", "note": "1.0 per nm²; no bond to the surface; its class is unchecked against measurements", "r²SCAN+rVV10": -0.35, "rev-vdW-DF2": -0.3, "RPBE-D3": -0.33, "HSE06-D3": -0.41, "ωB97M-V": -0.42}], "agreement": {"margin": 0.05, "all methods": {"on_each_member's_sign": {"agree": 3, "disagree": 0}, "on_each_pair's_order": {"agree": 2, "disagree": 0, "too_close_to_tell": 1}}, "rev-vdW-DF2 against r²SCAN+rVV10": {"on_each_member's_sign": {"agree": 3, "disagree": 0}, "on_each_pair's_order": {"agree": 2, "disagree": 0, "too_close_to_tell": 1}, "mean_difference": 0.0333, "mean_absolute_difference_as_percent_of_the_mean_size": 12.0, "mean_absolute_difference_in_changes_between_members_as_percent_of_their_mean_size": 22.2}, "RPBE-D3 against r²SCAN+rVV10": {"on_each_member's_sign": {"agree": 3, "disagree": 0}, "on_each_pair's_order": {"agree": 2, "disagree": 0, "too_close_to_tell": 1}, "mean_difference": 0.0167, "mean_absolute_difference_as_percent_of_the_mean_size": 6.0, "mean_absolute_difference_in_changes_between_members_as_percent_of_their_mean_size": 5.6}, "HSE06-D3 against r²SCAN+rVV10": {"on_each_member's_sign": {"agree": 3, "disagree": 0}, "on_each_pair's_order": {"agree": 2, "disagree": 0, "too_close_to_tell": 1}, "mean_difference": -0.05, "mean_absolute_difference_as_percent_of_the_mean_size": 18.1, "mean_absolute_difference_in_changes_between_members_as_percent_of_their_mean_size": 11.1}, "ωB97M-V against r²SCAN+rVV10": {"on_each_member's_sign": {"agree": 3, "disagree": 0}, "on_each_pair's_order": {"agree": 2, "disagree": 0, "too_close_to_tell": 1}, "mean_difference": -0.0567, "mean_absolute_difference_as_percent_of_the_mean_size": 20.5, "mean_absolute_difference_in_changes_between_members_as_percent_of_their_mean_size": 16.7}}}]}